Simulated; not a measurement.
{"formula": "BaSr7Nb8O24", "space_group": "Pm-3m", "property": "orbital make-up of the electronic states", "method": {"name": "r²SCAN, with Löwdin's projections of the states", "program": "our DFT code", "known_error": "In our tests on 61 crystals, our DFT code and VASP agreed within 0.05 eV on a centre and 1 point on a share nine times in ten, but another choice of orbitals often changes a share by 10 to 60% of itself, and typically moves a centre by 0.1 eV, or by 0.3 for an early metal's d and 0.7 for a metal's p."}, "notes": ["Our DFT code projects the states on free atoms' orbitals, made orthogonal by Löwdin's method, and our own script averages over energy, so counts and shares are approximate.", "A shell's centre is the mean energy of the middle 80% of its filled states, over all its element's atoms, and its marks are the means around their 10% and 90% points. Its count includes its share of the bonds, so a formally empty shell has one too.", "What a shell has below the lowest energy that is counted, as in the 2s bands of N, O and F, is left out, so its count can be short.", "Energies are from the Fermi level, and states are counted down to −12 eV, or −17 for Ba 5p. A shell may have gaps between its marks, so its centre is a mean and needn't be a level. Weight in a distant band can pull a mark far out, and the centre too.", "Densities of states are of both spins, and are converged to about 5%, except beside narrow peaks and in dips. Those at the Fermi level are averaged over about 0.1 eV, so beside a steep edge they take in its tail.", "The rest of the states lies in shells that aren't named, such as most elements' outer s, or in no orbital, as between the atoms. Most metals' empty p shells aren't projected on, so their neighbours' counts and shares take in part of that weight.", "The empty d shells of Ba and Sr are projected on for the shares, and not for the counts.", "The d shells of Ba and Sr are wide enough to take in part of the neighbours' states, so their weight at the Fermi level can be too high.", "These states are calculated without spin–orbit coupling, which would split Ba 5p."], "structure": {"cell": {"a": 8.092}, "sites": [["Ba", "1a", 0, 0, 0], ["Sr", "1b", 0.5, 0.5, 0.5], ["Sr", "3c", 0, 0.5, 0.5], ["Sr", "3d", 0.5, 0, 0], ["Nb", "8g", 0.2509, 0.2509, 0.2509], ["O", "12i", 0, 0.2529, 0.2529], ["O", "12j", 0.5, 0.2508, 0.2508]], "relaxed_in": "r²SCAN", "starting_structure": "a guess, made by putting other elements into another crystal's structure, and relaxing or resizing it with learned potentials"}, "values": {"filled_shells": {"Ba 5p": {"electrons_per_atom": 5.9, "centre_eV": -14.3, "lower_mark_eV": -14.3, "upper_mark_eV": -12.7}, "Nb 4d": {"electrons_per_atom": 3.0, "centre_eV": -5.52, "lower_mark_eV": -8.3, "upper_mark_eV": -0.3}, "O 2p": {"electrons_per_atom": 5.0, "centre_eV": -6.09, "lower_mark_eV": -8.0, "upper_mark_eV": -4.6}}, "states_at_the_fermi_level_per_eV_per_atom": 0.25, "mean_states_per_eV_per_atom_in_ranges_from_the_fermi_level": {"−1.5 to 0 eV": 0.13, "−0.3 to 0 eV": 0.24, "0 to 0.3 eV": 0.27, "0 to 1.5 eV": 0.44}, "shares_at_the_fermi_level_percent": {"Nb 4d": 80, "O 2p": 13, "Sr 4d": 3, "Ba 5d": 1, "the rest": 2}, "states_at_the_fermi_level_per_eV_per_atom_of_its_element": {"Ba 5d": 0.062, "Sr 4d": 0.05, "Nb 4d": 1.02, "O 2p": 0.057}}, "ground_state": {"method": "r²SCAN", "program": "our DFT code", "energy_above_hull_meV_per_atom": 3, "magnetic_order": "none"}, "notes_on_the_results": {"notes": ["Within 1.5 eV of the Fermi level the density of states, per eV and atom and averaged over about 0.1 eV, is highest (0.87) at +1.35 eV. Unaveraged, it is under 0.002, as in a gap or a very light band, from about −4.06 to −1.21 eV."]}, "run_times": {"this_property": ["Our DFT code, r²SCAN single point with density of states, 2 runs (40 atoms, 5×5×5 k-mesh, 8×8×8 k-mesh for the density of states): 75 to 77 s each on 16 vCPUs (Intel Xeon).", "Of these, the runs added for the analysis of the shells (methods run: r²SCAN) used 21 vCPU-minutes.", "Of these, the runs added for the analysis of the Fermi level (methods run: r²SCAN) used 20 vCPU-minutes.", "A calculation may also rest on runs that weren't added for it."]}}